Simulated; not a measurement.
{"material": "F-43m CdSe(110) on F-43m TiNiSn(110)", "family": "junctions of semiconductors and insulators", "design": {"substrate": "TiNiSn", "film": "CdSe F-43m", "fit": 1}, "method": "One abrupt interface between two stoichiometric slabs in vacuum, at 0 K, with the film strained to the substrate. Indices are on the axes of each space group's standard setting. Each crystal was relaxed beforehand in r²SCAN+rVV10 in VASP. The learned potential PET-MAD ranked its faces and endings, and with D3 chose the arrangement, and but for magnetic metals and some other magnets set the film's thinning and inner displacements and each slab's far face, which DFT holds as they are. r²SCAN+rVV10 in our DFT code (PAW, 480 eV, dipole correction) relaxed up to 6 Å on each side of the interface, and the same atoms of each slab alone, for up to three pairs of endings. The values are those of the pair with the highest work of separation less the cost of its two cuts, which is the potential's less what the bare slabs gain in DFT. Band edges are those of the unstrained bulk crystals in HSE06, plus any spin–orbit shift from r²SCAN in VASP, lined up by the atoms' potentials in each slab's middle, and followed to the interface along any field there.", "check_against_measurements": {"summary": "The valence offsets were compared with published measurements on 103 pairs, whatever face was measured, and the conduction offsets on 40, many of them derived from measured gaps. They were 0.91 and 0.93 eV off (root mean square). Half of the valence offsets were within 0.38 eV, but 19 missed by over 1 eV, and the worst by 3.9 eV. Sorted afterwards, those with a face that is said to be made neutral by a partly filled plane, or with a warning of a field, did no better than predicting no change, and those with a gap of over 6 eV were about 1.2 eV off. The work and the dipole are unchecked. About a fifth of the library was added after this comparison: most of its magnets, ordered alloys and semimetals, every crystal of over 24 atoms, and those with Pr, Nd or a noble gas.", "properties": {"valence offset": {"bar": "missed, with a mean error in a change of 0.92 eV, against a bar of 0.35 and 1.76 for predicting no change", "least_change_taken_as_resolved": "0.95 eV"}, "conduction offset": {"bar": "missed, with a mean error in a change of 0.70 eV, against a bar of 0.35 and 1.42 for predicting no change", "least_change_taken_as_resolved": "0.95 eV"}}}, "known_limit": "Our DFT code often warns that a k-mesh, which is shifted off Γ, lacks the crystal's symmetry. For 107 bulk crystals with that warning, the HSE06 gaps were within 0.1 eV of VASP's. Its effect on the slabs is untested.", "warnings": ["Nothing tests how far the two crystals would react in time, or whether this interface could be grown. Other faces, endings or oxygen contents can give very different values."], "caution": "Some of these results are doubtful; see the notes after them.", "substrate": {"formula": "TiNiSn", "space_group": "F-43m", "lattice_lengths_A": [5.893, 5.893, 5.893], "face": "(110)", "cells_in_the_ending": 1, "outer_planes_before_relaxing": "TiNiSn, TiNiSn at 2.1 Å", "on_the_relaxed_bare_face": "each element's outermost atom lies at a depth of 0.0 Å for Sn, 0.3 Å for Ti and 0.3 Å for Ni", "hse06_gap_eV": 0.6, "r2scan_rvv10_gap_without_spin_orbit_coupling_eV": 0.54, "spin_orbit_coupling_included": true, "bare_ionisation_energy_eV": 4.86, "bare_electron_affinity_eV": 4.27}, "film": {"formula": "CdSe", "space_group": "F-43m", "lattice_lengths_A": [6.111, 6.111, 6.111], "face": "(110)", "cells_in_the_ending": 1, "outer_planes_before_relaxing": "CdSe, CdSe at 2.2 Å", "on_the_relaxed_bare_face": "each element's outermost atom lies at a depth of 0.0 Å for Se and 0.8 Å for Cd", "note": "The lattice lengths are the unstrained crystal's, and the bare levels the strained film's.", "hse06_gap_eV": 1.39, "r2scan_rvv10_gap_without_spin_orbit_coupling_eV": 1.01, "spin_orbit_coupling_included": true, "bare_ionisation_energy_eV": 6.13, "bare_electron_affinity_eV": 4.74}, "fit": "1 cell of CdSe(110) on 1 of TiNiSn(110), with [1-10] along [1-10], in 24.6 Å² and 55 atoms; the film is strained by −3.6% and −3.6% in the plane and +3.8% along its normal", "values": {"valence_offset_eV": -1.28, "conduction_offset_eV": -0.49, "work_of_separation_J_per_m2": 1.99, "shortest_distance_across_A": 2.36, "interface_dipole_eV": -0.02, "alignment": "staggered (type II), with the lower conduction edge in CdSe and the higher valence edge in TiNiSn"}, "standard_errors": {"valence_offset_eV": 0.2, "conduction_offset_eV": 0.2, "interface_dipole_eV": 0.2}, "definitions": {"valence_offset_eV": "The film's valence edge less the substrate's.", "conduction_offset_eV": "The film's conduction edge less the substrate's.", "work_of_separation_J_per_m2": "The energy to part the interface into two relaxed slabs, with the film still strained.", "shortest_distance_across_A": "The shortest distance between an atom of the substrate and one of the film.", "interface_dipole_eV": "How far joining raises the film's levels against the substrate's, from where a common vacuum level puts them.", "standard_errors": "Rough allowances for tied endings, a field in a slab, charge in r²SCAN's bands or a semimetal's gap on the k-mesh. They aren't statistical, and leave out the method's own error."}, "search": ["the learned potential PET-MAD, with D3's dispersion, relaxed 32 placings, and has a work of separation of 1.97 J/m² for this one", "TiNiSn ends, before relaxing and in one cell of its face, in TiNiSn, TiNiSn at 2.1 Å", "CdSe ends, before relaxing and in one cell of its face, in CdSe, CdSe at 2.2 Å"], "other_endings": [], "bonding": "shortest distance across 2.36 Å (Se–Ni, the film's atom first); contacts within 1.17 times their covalent radii and 0.7 Å of both atoms' shortest: Se–Ni 4.1 per nm² at 2.36 Å, Cd–Sn 4.1 per nm² at 2.74 Å, Se–Ti 8.1 per nm² at 2.83–2.87 Å, Cd–Ti 4.1 per nm² at 2.87 Å", "structure": {"cell_A": [[4.167, 0.0, 0.0], [0.0, 5.893, 0.0], [0.0, 0.0, 60.48]], "symbols": "Ti Ni Sn Ti Ni Sn Ti Ni Sn Ti Ni Sn Ti Ni Sn Ti Ni Sn Ti Ni Sn Ti Ni Sn Ti Ni Sn Ti Ni Sn Ti Ni Sn Cd Se Cd Se Cd Se Cd Se Cd Se Cd Se Cd Se Cd Se Cd Se Cd Se Cd Se", "substrate_atoms": 33, "positions_from_the_learned_potential_A": [[0.0, 5.79, 7.62], [2.08, 4.35, 7.61], [0.0, 2.87, 7.34], [2.09, 2.94, 9.53], [0.0, 1.46, 9.56], [2.08, 0.01, 9.6], [0.0, 0.0, 11.66], [2.08, 4.42, 11.65], [4.17, 2.95, 11.64], [2.08, 2.95, 13.72], [0.0, 1.47, 13.72], [2.08, 0.0, 13.72], [0.0, 0.0, 15.8], [2.08, 4.42, 15.8], [0.0, 2.95, 15.8], [2.08, 2.95, 17.89], [0.0, 1.47, 17.89], [2.08, 0.0, 17.89], [0.0, 0.0, 19.97], [2.08, 4.42, 19.97], [0.0, 2.95, 19.97], [2.08, 2.95, 22.05], [0.0, 1.47, 22.05], [2.08, 0.0, 22.05], [0.0, 0.0, 24.12], [2.08, 4.42, 24.12], [0.0, 2.95, 24.13], [2.08, 2.95, 26.2], [0.0, 1.46, 26.21], [2.08, 0.02, 26.18], [0.0, 0.01, 28.3], [2.08, 4.46, 28.23], [4.16, 2.99, 28.23], [0.09, 0.98, 52.37], [2.18, 5.6, 53.14], [2.17, 4.41, 50.82], [0.09, 2.83, 50.59], [0.09, 1.4, 48.38], [2.17, 5.72, 48.49], [2.17, 4.4, 46.2], [0.09, 2.83, 46.2], [0.09, 1.45, 43.96], [2.17, 5.77, 43.96], [2.17, 4.4, 41.72], [0.09, 2.83, 41.72], [0.09, 1.45, 39.47], [2.17, 5.77, 39.47], [2.17, 4.4, 37.23], [0.09, 2.83, 37.23], [0.09, 1.36, 35.11], [2.17, 5.71, 34.92], [2.17, 4.42, 32.61], [0.08, 2.84, 32.89], [0.09, 1.72, 30.63], [2.13, 5.66, 30.24]], "relaxed_positions_A": [[0.0, 5.79, 7.62], [2.08, 4.35, 7.61], [0.0, 2.87, 7.34], [2.09, 2.94, 9.53], [0.0, 1.46, 9.56], [2.08, 0.01, 9.6], [0.0, 0.0, 11.66], [2.08, 4.42, 11.65], [4.17, 2.95, 11.64], [2.08, 2.95, 13.72], [0.0, 1.47, 13.72], [2.08, 0.0, 13.72], [0.0, 0.0, 15.8], [2.08, 4.42, 15.8], [0.0, 2.95, 15.8], [2.08, 2.95, 17.89], [0.0, 1.47, 17.89], [2.08, 0.0, 17.89], [0.0, 0.0, 19.97], [2.08, 4.42, 19.97], [0.0, 2.95, 19.97], [2.08, 2.95, 22.05], [0.0, 1.47, 22.05], [2.08, 0.0, 22.05], [0.0, -0.01, 24.13], [2.09, 4.42, 24.13], [0.0, 2.94, 24.14], [2.09, 2.97, 26.23], [0.0, 1.46, 26.23], [2.09, 0.03, 26.19], [0.01, 0.01, 28.33], [2.09, 4.47, 28.21], [4.17, 2.99, 28.26], [0.08, 0.97, 52.41], [2.17, 5.59, 53.18], [2.17, 4.4, 50.86], [0.08, 2.82, 50.63], [0.08, 1.39, 48.42], [2.17, 5.71, 48.53], [2.16, 4.39, 46.24], [0.08, 2.82, 46.24], [0.08, 1.44, 44.0], [2.16, 5.76, 44.0], [2.16, 4.39, 41.76], [0.08, 2.82, 41.76], [0.08, 1.44, 39.51], [2.16, 5.76, 39.51], [2.16, 4.39, 37.27], [0.08, 2.82, 37.27], [0.08, 1.37, 35.1], [2.16, 5.7, 34.97], [2.15, 4.43, 32.62], [0.07, 2.85, 32.92], [0.06, 1.68, 30.66], [2.12, 5.65, 30.25]], "largest_force_eV_per_A": 0.014}, "notes_on_the_results": {"warnings": ["In r²SCAN's narrower gaps the two crystals' bands overlap, so charge that passes between them may make the offsets too small."]}, "run_times": ["structure search with the learned potential PET-MAD and D3 (55 atoms): 80 s on 16 vCPUs (Intel Xeon).", "r²SCAN+rVV10 potentials and edges of a bulk crystal in our DFT code, 2 runs (2 to 3 atoms): 6 to 7 s each on 16 vCPUs (AMD EPYC, Intel Xeon).", "HSE06 band edges of a bulk crystal in our DFT code, 2 runs (2 to 3 atoms): 9 to 11 s each on 16 vCPUs (Intel Xeon).", "r²SCAN+rVV10 relaxation of a slab in our DFT code, 3 runs (22 to 55 atoms): 32 to 304 s each on 16 vCPUs (Intel Xeon).", "r²SCAN+rVV10 single point of a slab in our DFT code, 3 runs (22 to 55 atoms): 35 to 135 s each on 16 vCPUs (Intel Xeon)."]}